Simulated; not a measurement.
{"formula": "PtIn6Si2O9", "space_group": "Fm-3m", "property": "orbital make-up of the electronic states", "method": {"name": "r²SCAN, with Löwdin's projections of the states", "program": "our DFT code", "known_error": "In our tests on 61 crystals, our DFT code and VASP agreed within 0.05 eV on a centre and 1 point on a share nine times in ten, but another choice of orbitals often changes a share by 10 to 60% of itself, and typically moves a centre by 0.1 eV, or by 0.3 for an early metal's d and 0.7 for a metal's p."}, "notes": ["Our DFT code projects the states on free atoms' orbitals, made orthogonal by Löwdin's method, and our own script averages over energy, so counts and shares are approximate.", "A shell's centre is the mean energy of the middle 80% of its filled states, over all its element's atoms, and its marks are the means around their 10% and 90% points. Its count includes its share of the bonds, so a formally empty shell has one too.", "What a shell has below the lowest energy that is counted, as in the 2s bands of N, O and F, is left out, so its count can be short.", "Energies are from the valence-band top, and states are counted down to −12 eV, or −17 for In 5s. A shell may have gaps between its marks, so its centre is a mean and needn't be a level. Weight in a distant band can pull a mark far out, and the centre too.", "The shares of the highest filled and the lowest empty state are means over any states that are degenerate with them. Those within 0.3 eV can differ, since a flatter band nearby can outweigh that state.", "The rest of the states lies in shells that aren't named, such as most elements' outer s, or in no orbital, as between the atoms. Most metals' empty p shells aren't projected on, so their neighbours' counts and shares take in part of that weight.", "These states are calculated without spin–orbit coupling, which would split In 5p and Pt 5d.", "The remaining notes are on the crystal's structure and ground state.", "The gap of an oxide of Zn, Cd, In or tetravalent Sn in r²SCAN is often half the real one."], "values": {"filled_shells": {"Pt 5d": {"electrons_per_atom": 8.9, "centre_eV": -2.45, "lower_mark_eV": -3.7, "upper_mark_eV": -2.1}, "In 5s": {"electrons_per_atom": 1.0, "centre_eV": -3.96, "lower_mark_eV": -7.4, "upper_mark_eV": -0.1}, "In 5p": {"electrons_per_atom": 1.1, "centre_eV": -3.38, "lower_mark_eV": -6.7, "upper_mark_eV": -0.1}, "Si 3p": {"electrons_per_atom": 0.9, "centre_eV": -5.83, "lower_mark_eV": -7.2, "upper_mark_eV": -3.7}, "O 2p": {"electrons_per_atom": 5.0, "centre_eV": -4.22, "lower_mark_eV": -7.1, "upper_mark_eV": -2.1}}, "shares_within_0.3_eV_of_the_valence_band_top_percent": {"In 5p": 34, "In 5s": 32, "O 2p": 30, "the rest": 4}, "shares_within_0.3_eV_of_the_conduction_band_bottom_percent": {"In 5s": 52, "Pt 5d": 13, "O 2p": 9, "Si 3p": 7, "In 5p": 5, "the rest": 13}, "shares_of_the_highest_filled_state_percent": {"In 5p": 36, "O 2p": 31, "In 5s": 29, "the rest": 4}, "shares_of_the_lowest_empty_state_percent": {"In 5s": 54, "Pt 5d": 14, "Si 3p": 8, "O 2p": 7, "In 5p": 3, "the rest": 14}}, "structure": {"cell": {"a": 9.959}, "sites": [["Pt", "4a", 0, 0, 0], ["In", "24e", 0.2607, 0, 0], ["Si", "8c", 0.25, 0.25, 0.25], ["O", "4b", 0.5, 0.5, 0.5], ["O", "32f", 0.3451, 0.3451, 0.3451]], "relaxed_in": "r²SCAN", "starting_structure": "a guess, made by putting other elements into another crystal's structure, and relaxing or resizing it with learned potentials"}, "ground_state": {"method": "r²SCAN", "program": "our DFT code", "energy_above_hull_meV_per_atom": 0, "magnetic_order": "none"}, "run_times": {"this_property": ["Our DFT code, r²SCAN single point with density of states (18 atoms, 5×5×5 k-mesh, 10×10×10 k-mesh for the density of states): 11 s on 16 vCPUs (AMD EPYC)."]}}